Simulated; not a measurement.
{"subject": "Diffusion of C along the Σ7 (321)[-111] symmetric tilt boundary of Mo (bcc)", "series": ["Solutes and the host's own atoms diffusing along the Σ7 (321)[-111] symmetric tilt boundary of Mo (bcc), in which the moving element changes", "Diffusion of C along grain boundaries of Mo (bcc), in which the boundary changes", "Diffusion of C along the Σ7 (321)[-111] symmetric tilt boundary of metals, in which the host changes"], "method": "Plane-wave PAW r²SCAN, at a cutoff of 450 eV, with no spin–orbit coupling, zero-point energy, tunnelling or entropy. The periodic cell has 150 sites and one defect, 9.3 Å from its images. Its size is fixed, as are the atoms at its second boundary, 12.9 Å away. The perfect crystal's cell has 128 sites, and meshes that are about as dense. A learned potential proposed the defect's forms and the hops between them, some of several atoms at once, within about 4.5 Å of the boundary. An optimiser of ours then relaxed on r²SCAN's forces the forms that might be lowest, and the forms and saddles of the lowest routes, aiming at 0.03 eV/Å, on 4 k-points and with a Gaussian smearing of 0.25 eV. Those runs had no spin. Hops in which atoms pass from site to site in a ring round the cell were left out. Each relaxed hop was traced from end to end, in steps that move no atom by more than about 1 Å, so a short one may have no points but its ends and its top. No frequencies were calculated. Each energy is a single point on 26 k-points, with a search for lower electronic states, extrapolated from a smearing of 0.15 eV. There the program solves a few k-points and interpolates to the rest, and the search's trials take a coarser mesh. The other methods are such single points on r²SCAN's deciding structures, on 26 k-points, scaled to their own volume of Mo: PBEsol (390 eV, lengths × 0.9932) and RPBE (390 eV, lengths × 1.008). Lengths, charges and moments are r²SCAN's. A route is a chain of hops that carries C on without end, at least partly along the named direction, and its migration barrier is its highest point over that defect's lowest form. Each activation energy counts from the lowest state in its own cell, so where the boundary binds the mover it can have a higher one than the crystal and still carry more. An activation energy adds the cost of forming that defect from the lowest state of C in the same cell, with the host's atoms taken from or given to the perfect crystal. C was made to travel only as an interstitial.", "known_errors": "In random cases without a gap, a second search, twice as hard and on another potential, changed the easiest direction's value by 0.03 eV on average (2% of the mean value), and by over 0.1 eV in 4 of 32, and the other direction's by 0.02 eV on average (1% of the mean value), and by over 0.1 eV in 3 of 32. In tests, mostly of metals' grain boundaries, a new search in a cell of about twice the area changed the easiest direction's value by 0.15 eV on average (8% of the mean value), and by over 0.1 eV in 7 of 12, and the other direction's by 0.13 eV on average (6% of the mean value), and by over 0.1 eV in 3 of 11. One ordered boundary or interface at 0 K isn't a real one, which is more disordered and has many routes.", "lab_check": "This sort missed its lab check, of activation energies in metals. Differences between guests in one metal were off by 0.41 eV, or 148% of their measured size. Differences between metals' self-diffusion were off by 0.50 eV, or 54% of their measured size. Most guests' measurements are of the triple product, which includes segregation, and were compared with the route's top over the guest in the perfect crystal. The median of three of our higher-energy boundaries stood for a polycrystal. Each was taken in its easiest direction, though a real polycrystal needs the harder ones too.", "clean_boundary": {"method": "r²SCAN", "crystal": "bcc", "sigma": 7, "disorientation_deg": 38.21, "energy_J_m2": 1.988, "excess_volume_A": 0.24, "work_of_separation_J_m2": 4.53, "roomiest_hole_radius_A": 2.08, "roomiest_hole_radius_in_the_bulk_A": 1.76, "repeat_in_coincidence_cells": 1, "found_by": "A search of 2,444 trials on interatomic potentials, ranked by the learned PET-MAD, varied the grains' slide, the boundary's number of atoms and its repeat, at the crystal's composition. r²SCAN relaxed the lowest candidates, and this is the lowest of those that ended soundly, or the simplest that ties with it."}, "in_the_perfect_crystal": [{"defect": "C on a site", "searched": {"PET-MAD": {"starts": 5, "forms": 1}, "r²SCAN": {"forms": 1}}, "forms": [{"form": "A", "C": {"neighbours_A": {"Mo": [2.12, 2.12, 2.12, 2.12, 2.12]}, "next_atom_beyond_those_A": 3.42, "Voronoi_volume_A3": 13.0, "from_the_nearest_Mo_site_A": 1.31, "Bader_charge_e": -1.35}, "over_the_lowest_form_eV": {"r²SCAN": 0.0}}], "lowest_form_over_the_lowest_state_of_C_here_eV": {"r²SCAN": 1.39, "PBEsol": 1.29, "RPBE": 1.24}}, {"defect": "C as an interstitial", "searched": {"PET-MAD": {"starts": 18, "forms": 1, "paths": 9}, "r²SCAN": {"forms": 1, "paths": 1}}, "forms": [{"form": "A", "C": {"neighbours_A": {"Mo": [1.94, 1.94, 2.18, 2.18, 2.18, 2.18]}, "next_atom_beyond_those_A": 3.54, "Voronoi_volume_A3": 9.2, "Bader_charge_e": -1.55}, "over_the_lowest_form_eV": {"r²SCAN": 0.0}}], "lowest_form_over_the_lowest_state_of_C_here_eV": {"r²SCAN": 0.0, "PBEsol": 0.0, "RPBE": 0.0}, "main_hops": [{"hop": 1, "between_forms": ["A", "A"], "atoms_that_move_A": [["C", 1.58]], "C_at_the_top": {"neighbours_A": {"Mo": [1.98, 1.99, 1.99, 1.99]}, "next_atom_beyond_those_A": 2.82, "Voronoi_volume_A3": 10.2, "Bader_charge_e": -1.39}, "top_over_its_two_ends_eV": {"r²SCAN": [1.32, 1.32]}, "top_over_the_lowest_form_eV": {"r²SCAN": 1.32}}], "lowest_route_in_any_direction": {"hops_in_a_repeat": 2, "repeat_A": 3.15, "highest_hop": 1, "migration_barrier_eV": {"r²SCAN": 1.32, "PBEsol": 1.33, "RPBE": 1.24}}}], "at_the_boundary": [{"defect": "C on a site", "searched": {"PET-MAD": {"starts": 26, "forms": 10}, "r²SCAN": {"forms": 2}}, "forms": [{"form": "A", "C": {"height_A": 0.94, "neighbours_A": {"Mo": [2.16, 2.17, 2.18, 2.19, 2.23, 2.37]}, "next_atom_beyond_those_A": 3.24, "Voronoi_volume_A3": 12.3, "from_the_nearest_Mo_site_A": 1.52, "Bader_charge_e": -1.41}, "over_the_lowest_form_eV": {"r²SCAN": 0.0}}, {"form": "B", "C": {"height_A": 0.6, "neighbours_A": {"Mo": [2.05, 2.05, 2.2, 2.22, 2.32, 2.34]}, "next_atom_beyond_those_A": 3.21, "Voronoi_volume_A3": 11.1, "from_the_nearest_Mo_site_A": 1.82, "Bader_charge_e": -1.53}, "over_the_lowest_form_eV": {"r²SCAN": 0.05}}], "lowest_form_over_the_lowest_state_of_C_here_eV": {"r²SCAN": 1.4, "PBEsol": 1.36, "RPBE": 1.26}}, {"defect": "C as an interstitial", "searched": {"PET-MAD": {"starts": 131, "forms": 51, "paths": 738}, "r²SCAN": {"forms": 19, "paths": 19, "further_tops_looked_at": 20}}, "forms": [{"form": "A", "C": {"height_A": 0.64, "neighbours_A": {"Mo": [2.07, 2.11, 2.29, 2.33, 2.4, 2.46, 2.47]}, "next_atom_beyond_those_A": 3.15, "Voronoi_volume_A3": 11.3, "Bader_charge_e": -1.47}, "over_the_lowest_form_eV": {"r²SCAN": 0.0}}, {"form": "B", "C": {"height_A": 2.11, "neighbours_A": {"Mo": [2.04, 2.08, 2.13, 2.18, 2.22, 2.23]}, "next_atom_beyond_those_A": 3.29, "Voronoi_volume_A3": 10.1, "Bader_charge_e": -1.53}, "over_the_lowest_form_eV": {"r²SCAN": 0.09}}, {"form": "C", "C": {"height_A": 0.63, "neighbours_A": {"Mo": [2.05, 2.06, 2.07, 2.1, 2.38, 2.5]}, "next_atom_beyond_those_A": 3.26, "Voronoi_volume_A3": 10.9, "Bader_charge_e": -1.46}, "over_the_lowest_form_eV": {"r²SCAN": 0.39}}, {"form": "D", "C": {"height_A": 1.27, "neighbours_A": {"Mo": [2.02, 2.04, 2.09, 2.1, 2.14, 2.19]}, "next_atom_beyond_those_A": 3.4, "Voronoi_volume_A3": 9.3, "Bader_charge_e": -1.54}, "over_the_lowest_form_eV": {"r²SCAN": 0.55}}, {"form": "E", "C": {"height_A": 1.26, "neighbours_A": {"Mo": [1.98, 2.01, 2.13, 2.22, 2.34, 2.4]}, "next_atom_beyond_those_A": 3.54, "Voronoi_volume_A3": 10.7, "Bader_charge_e": -1.53}, "over_the_lowest_form_eV": {"r²SCAN": 0.67}}, {"form": "F", "C": {"height_A": 1.94, "neighbours_A": {"Mo": [1.98, 1.99, 2.15, 2.17, 2.17, 2.22]}, "next_atom_beyond_those_A": 3.43, "Voronoi_volume_A3": 9.4, "Bader_charge_e": -1.56}, "over_the_lowest_form_eV": {"r²SCAN": 1.23}}], "lowest_form_over_the_lowest_state_of_C_here_eV": {"r²SCAN": 0.0, "PBEsol": 0.0, "RPBE": 0.0}, "main_hops": [{"hop": 1, "between_forms": ["A", "A"], "atoms_that_move_A": [["C", 2.73]], "C_at_the_top": {"height_A": 0.72, "neighbours_A": {"Mo": [2.06, 2.07, 2.07, 2.12, 2.25]}, "next_atom_beyond_those_A": 2.78, "Voronoi_volume_A3": 11.2, "Bader_charge_e": -1.39}, "top_over_its_two_ends_eV": {"r²SCAN": [0.55, 0.55]}, "top_over_the_lowest_form_eV": {"r²SCAN": 0.55}}, {"hop": 2, "between_forms": ["A", "E"], "atoms_that_move_A": [["C", 1.7]], "C_at_the_top": {"height_A": 0.89, "neighbours_A": {"Mo": [2.01, 2.02, 2.07, 2.28, 2.42]}, "next_atom_beyond_those_A": 2.89, "Voronoi_volume_A3": 12.1, "Bader_charge_e": -1.37}, "top_over_its_two_ends_eV": {"r²SCAN": [1.15, 0.48]}, "top_over_the_lowest_form_eV": {"r²SCAN": 1.15}}, {"hop": 3, "between_forms": ["D", "F"], "atoms_that_move_A": [["C", 1.58]], "C_at_the_top": {"height_A": 1.53, "neighbours_A": {"Mo": [1.96, 2.03, 2.08, 2.17]}, "next_atom_beyond_those_A": 2.39, "Voronoi_volume_A3": 10.3, "Bader_charge_e": -1.42}, "top_over_its_two_ends_eV": {"r²SCAN": [1.4, 0.71]}, "top_over_the_lowest_form_eV": {"r²SCAN": 1.95}}, {"hop": 4, "between_forms": ["E", "F"], "atoms_that_move_A": [["C", 1.76]], "C_at_the_top": {"height_A": 1.6, "neighbours_A": {"Mo": [1.97, 2.01, 2.04, 2.05]}, "next_atom_beyond_those_A": 2.63, "Voronoi_volume_A3": 11.0, "Bader_charge_e": -1.4}, "top_over_its_two_ends_eV": {"r²SCAN": [1.56, 0.99]}, "top_over_the_lowest_form_eV": {"r²SCAN": 2.23}}, {"hop": 5, "between_forms": ["C", "D"], "atoms_that_move_A": [["C", 2.71]], "C_at_the_top": {"height_A": 0.67, "neighbours_A": {"Mo": [1.91, 1.92, 2.03, 2.16, 2.16]}, "next_atom_beyond_those_A": 3.1, "Voronoi_volume_A3": 10.4, "Bader_charge_e": -1.42}, "top_over_its_two_ends_eV": {"r²SCAN": [2.34, 2.18]}, "top_over_the_lowest_form_eV": {"r²SCAN": 2.73}}], "lowest_route_along_[-111]": {"hops_in_a_repeat": 1, "repeat_A": {"[-111]": 2.73, "[1-45]": 0.0}, "highest_hop": 1, "migration_barrier_eV": {"r²SCAN": 0.55, "PBEsol": 0.59, "RPBE": 0.48}}, "lowest_route_along_[1-45]": {"hops_in_a_repeat": 5, "repeat_A": {"[-111]": 0.91, "[1-45]": 6.81}, "highest_hop": 5, "migration_barrier_eV": {"r²SCAN": 2.73, "PBEsol": 2.86, "RPBE": 2.5}}}], "result": {"in the perfect crystal": {"carried_in_r²SCAN_by": "C as an interstitial", "activation_energy_eV": {"r²SCAN": 1.32, "PBEsol": 1.33, "RPBE": 1.24}}, "along [-111]": {"carried_in_r²SCAN_by": "C as an interstitial", "activation_energy_eV": {"r²SCAN": 0.55, "PBEsol": 0.59, "RPBE": 0.48}}, "along [1-45]": {"carried_in_r²SCAN_by": "C as an interstitial", "activation_energy_eV": {"r²SCAN": 2.73, "PBEsol": 2.86, "RPBE": 2.5}}, "segregation_energy_eV_negative_if_bound": {"r²SCAN": -1.84, "PBEsol": -1.84, "RPBE": -1.62}, "easiest_top_over_the_lowest_state_in_the_perfect_crystal_eV": {"r²SCAN": -1.3, "PBEsol": -1.25, "RPBE": -1.14}, "easiest_direction_less_the_perfect_crystal_eV": {"r²SCAN": -0.77, "PBEsol": -0.74, "RPBE": -0.76}, "agreement": "The methods agree on the sign. In r²SCAN, PBEsol and RPBE the activation energy is lower along the boundary. They span 0.03 eV, or 4% of the largest.", "with_the_segregation_energy_counted": {"about": "That difference plus the segregation energy is the change in the activation energy of the flux of C, while it's dilute and in equilibrium with the perfect crystal. A strongly bound one soon fills its sites, and then gains less.", "easiest_direction_less_the_perfect_crystal_eV": {"r²SCAN": -2.61, "PBEsol": -2.58, "RPBE": -2.38}, "agreement": "The methods agree on the sign. In r²SCAN, PBEsol and RPBE that flux has a lower activation energy along the boundary. They span 0.23 eV, or 9% of the largest."}, "log10_rates": {"about": "The common logarithm of (kT/h) exp(−E/kT), per second, with that activation energy as E. The prefactor is assumed, and entropies and correlation are left out, so it may be off by a few powers of ten.", "at_100_C": {"easiest direction": {"r²SCAN": 5.5, "PBEsol": 4.9, "RPBE": 6.4, "spread": 1.5}, "perfect crystal": {"r²SCAN": -4.9, "PBEsol": -5.1, "RPBE": -3.9, "spread": 1.2}}, "at_400_C": {"easiest direction": {"r²SCAN": 9.0, "PBEsol": 8.7, "RPBE": 9.6, "spread": 0.9}, "perfect crystal": {"r²SCAN": 3.3, "PBEsol": 3.2, "RPBE": 3.9, "spread": 0.7}}}}, "structures": {"of": "C as an interstitial, at the boundary, relaxed in r²SCAN", "cell_A": [[7.2764, 6.8065, 0.0], [-6.3669, 6.8065, 0.0], [0.0, 0.0, 25.7458]], "boundary_at_z_A": 12.87, "symbols": "Mo Mo Mo Mo Mo Mo Mo Mo Mo Mo Mo Mo Mo Mo Mo Mo Mo Mo Mo Mo Mo Mo Mo Mo Mo Mo Mo Mo Mo Mo Mo Mo Mo Mo Mo Mo Mo Mo Mo Mo Mo Mo Mo Mo Mo Mo Mo Mo Mo Mo Mo Mo Mo Mo Mo Mo Mo Mo Mo Mo Mo Mo Mo Mo Mo Mo Mo Mo Mo Mo Mo Mo Mo Mo Mo Mo Mo Mo Mo Mo Mo Mo Mo Mo Mo Mo Mo Mo Mo Mo Mo Mo Mo Mo Mo Mo Mo Mo Mo Mo Mo Mo Mo Mo Mo Mo Mo Mo Mo Mo Mo Mo Mo Mo Mo Mo Mo Mo Mo Mo Mo Mo Mo Mo Mo Mo Mo Mo Mo Mo Mo Mo Mo Mo Mo Mo Mo Mo Mo Mo Mo Mo Mo Mo Mo Mo Mo Mo Mo Mo C", "lowest_form_A": [[-1.8, 7.96, 0.54], [-2.78, 10.48, 0.94], [-3.6, 8.12, 23.96], [-3.68, 12.5, 25.0], [1.83, 1.16, 0.54], [0.86, 3.67, 0.94], [0.04, 1.31, 23.96], [-0.04, 5.7, 25.0], [0.92, 7.96, 0.54], [-0.05, 10.48, 0.94], [-0.87, 8.12, 23.96], [-0.95, 12.5, 25.0], [3.65, 7.96, 0.54], [2.68, 10.48, 0.94], [1.86, 8.12, 23.96], [1.78, 12.5, 25.0], [6.38, 7.96, 0.54], [5.41, 10.48, 0.94], [4.58, 8.12, 23.96], [4.51, 12.5, 25.0], [-3.64, 12.81, 2.04], [-3.64, 8.51, 2.89], [-1.8, 10.89, 3.63], [-2.73, 13.34, 4.53], [-2.72, 8.97, 5.36], [-3.62, 11.4, 6.18], [-3.62, 7.03, 7.04], [-1.8, 9.46, 7.91], [-2.69, 11.88, 8.69], [-2.69, 7.54, 9.55], [-3.56, 9.92, 10.52], [-1.82, 12.35, 11.09], [-1.74, 7.92, 12.14], [-3.69, 12.41, 13.4], [-2.71, 9.91, 13.83], [-1.84, 7.58, 14.92], [-1.84, 11.9, 15.77], [-3.67, 9.51, 16.51], [-2.74, 7.08, 17.42], [-2.74, 11.44, 18.25], [-1.84, 9.03, 19.07], [-1.83, 13.39, 19.93], [-3.64, 10.97, 20.8], [-2.74, 8.56, 21.58], [-2.74, 12.9, 22.44], [-1.83, 10.53, 23.41], [0.0, 6.01, 2.04], [-0.0, 1.7, 2.89], [1.83, 4.09, 3.63], [0.91, 6.53, 4.53], [0.91, 2.16, 5.36], [0.02, 4.59, 6.18], [0.02, 0.22, 7.05], [1.86, 2.65, 7.88], [0.95, 5.09, 8.67], [0.95, 0.71, 9.55], [0.15, 3.11, 10.4], [1.83, 5.55, 11.06], [1.9, 1.12, 12.11], [-0.07, 5.55, 13.39], [0.94, 3.07, 13.8], [1.8, 0.78, 14.92], [1.79, 5.09, 15.76], [-0.04, 2.7, 16.54], [0.89, 0.28, 17.42], [0.9, 4.64, 18.26], [1.8, 2.22, 19.07], [1.81, 6.59, 19.93], [-0.0, 4.16, 20.8], [0.9, 1.76, 21.58], [0.9, 6.09, 22.44], [1.81, 3.72, 23.41], [-0.91, 12.81, 2.04], [-0.91, 8.51, 2.89], [0.92, 10.89, 3.64], [-0.0, 13.33, 4.54], [0.01, 8.97, 5.37], [-0.89, 11.39, 6.19], [-0.89, 7.04, 7.04], [0.93, 9.46, 7.92], [0.03, 11.87, 8.7], [0.03, 7.55, 9.56], [-0.86, 9.91, 10.54], [0.89, 12.33, 11.08], [0.97, 7.9, 12.14], [-0.95, 12.45, 13.41], [0.0, 9.94, 13.85], [0.86, 7.58, 14.9], [0.88, 11.91, 15.78], [-0.94, 9.52, 16.51], [-0.01, 7.08, 17.42], [-0.02, 11.45, 18.25], [0.89, 9.03, 19.07], [0.9, 13.4, 19.93], [-0.92, 10.97, 20.8], [-0.01, 8.56, 21.58], [-0.01, 12.9, 22.44], [0.9, 10.53, 23.41], [1.82, 12.81, 2.04], [1.82, 8.51, 2.89], [3.65, 10.89, 3.64], [2.73, 13.33, 4.54], [2.73, 8.97, 5.37], [1.84, 11.39, 6.19], [1.84, 7.04, 7.05], [3.66, 9.47, 7.93], [2.76, 11.86, 8.7], [2.77, 7.56, 9.58], [1.87, 9.91, 10.55], [3.61, 12.34, 11.08], [3.69, 7.92, 12.18], [1.77, 12.47, 13.41], [2.71, 9.94, 13.86], [3.58, 7.58, 14.94], [3.6, 11.91, 15.79], [1.78, 9.51, 16.52], [2.7, 7.07, 17.42], [2.71, 11.45, 18.26], [3.62, 9.03, 19.07], [3.62, 13.4, 19.93], [1.81, 10.97, 20.8], [2.72, 8.56, 21.58], [2.72, 12.9, 22.44], [3.62, 10.53, 23.41], [4.55, 12.81, 2.04], [4.54, 8.51, 2.9], [6.38, 10.89, 3.63], [5.46, 13.33, 4.53], [5.46, 8.97, 5.37], [4.56, 11.39, 6.18], [4.56, 7.03, 7.05], [6.38, 9.46, 7.9], [5.48, 11.87, 8.67], [5.5, 7.55, 9.57], [4.62, 9.93, 10.63], [6.35, 12.33, 11.06], [6.46, 8.02, 12.13], [4.48, 12.46, 13.41], [5.38, 9.95, 13.96], [6.31, 7.6, 14.92], [6.34, 11.9, 15.79], [4.49, 9.51, 16.57], [5.44, 7.08, 17.42], [5.44, 11.45, 18.26], [6.35, 9.03, 19.08], [6.36, 13.4, 19.93], [4.54, 10.97, 20.8], [5.45, 8.56, 21.58], [5.45, 12.9, 22.44], [6.35, 10.53, 23.41], [-0.83, 3.5, 12.23]], "top_of_the_easiest_route_A": [[-1.8, 7.96, 0.54], [-2.78, 10.48, 0.94], [-3.6, 8.12, 23.96], [-3.68, 12.5, 25.0], [1.83, 1.16, 0.54], [0.86, 3.67, 0.94], [0.04, 1.31, 23.96], [-0.04, 5.7, 25.0], [0.92, 7.96, 0.54], [-0.05, 10.48, 0.94], [-0.87, 8.12, 23.96], [-0.95, 12.5, 25.0], [3.65, 7.96, 0.54], [2.68, 10.48, 0.94], [1.86, 8.12, 23.96], [1.78, 12.5, 25.0], [6.38, 7.96, 0.54], [5.41, 10.48, 0.94], [4.58, 8.12, 23.96], [4.51, 12.5, 25.0], [-3.65, 12.81, 2.04], [-3.66, 8.5, 2.89], [-1.83, 10.89, 3.63], [-2.75, 13.33, 4.53], [-2.75, 8.97, 5.37], [-3.65, 11.38, 6.18], [-3.65, 7.02, 7.04], [-1.84, 9.45, 7.9], [-2.74, 11.87, 8.68], [-2.74, 7.53, 9.56], [-3.6, 9.88, 10.5], [-1.86, 12.32, 11.07], [-1.8, 7.94, 12.14], [-3.67, 12.41, 13.4], [-2.69, 9.91, 13.86], [-1.83, 7.61, 14.95], [-1.82, 11.92, 15.77], [-3.65, 9.52, 16.53], [-2.71, 7.09, 17.43], [-2.72, 11.46, 18.25], [-1.81, 9.04, 19.08], [-1.81, 13.4, 19.93], [-3.63, 10.98, 20.8], [-2.73, 8.57, 21.58], [-2.73, 12.9, 22.44], [-1.83, 10.53, 23.41], [-0.01, 6.0, 2.04], [-0.02, 1.7, 2.89], [1.81, 4.08, 3.63], [0.88, 6.52, 4.53], [0.89, 2.16, 5.36], [-0.01, 4.58, 6.18], [-0.01, 0.21, 7.04], [1.8, 2.64, 7.92], [0.89, 5.06, 8.66], [0.92, 0.69, 9.56], [0.03, 3.08, 10.58], [1.8, 5.6, 11.02], [1.87, 1.07, 12.14], [-0.05, 5.79, 13.45], [0.93, 3.09, 13.79], [1.83, 0.75, 14.94], [1.82, 5.11, 15.76], [0.0, 2.71, 16.52], [0.92, 0.28, 17.42], [0.92, 4.65, 18.26], [1.82, 2.23, 19.07], [1.83, 6.6, 19.93], [0.01, 4.17, 20.8], [0.91, 1.76, 21.58], [0.91, 6.1, 22.44], [1.81, 3.72, 23.41], [-0.92, 12.81, 2.04], [-0.93, 8.5, 2.89], [0.9, 10.89, 3.63], [-0.02, 13.33, 4.53], [-0.02, 8.97, 5.36], [-0.92, 11.39, 6.18], [-0.93, 7.02, 7.04], [0.89, 9.46, 7.9], [-0.01, 11.86, 8.69], [-0.01, 7.54, 9.55], [-0.91, 9.9, 10.53], [0.87, 12.31, 11.08], [0.95, 7.97, 12.14], [-0.95, 12.44, 13.4], [0.03, 9.94, 13.84], [0.94, 7.64, 14.95], [0.91, 11.91, 15.78], [-0.91, 9.53, 16.53], [0.02, 7.09, 17.43], [0.01, 11.46, 18.26], [0.92, 9.04, 19.08], [0.92, 13.4, 19.93], [-0.9, 10.98, 20.8], [0.0, 8.57, 21.58], [-0.0, 12.9, 22.44], [0.9, 10.53, 23.41], [1.81, 12.81, 2.04], [1.8, 8.5, 2.89], [3.63, 10.89, 3.63], [2.7, 13.33, 4.53], [2.7, 8.97, 5.36], [1.81, 11.38, 6.18], [1.8, 7.03, 7.03], [3.62, 9.45, 7.91], [2.73, 11.86, 8.69], [2.73, 7.56, 9.54], [1.83, 9.91, 10.52], [3.61, 12.31, 11.09], [3.68, 7.93, 12.12], [1.8, 12.43, 13.41], [2.77, 9.94, 13.83], [3.64, 7.59, 14.9], [3.65, 11.91, 15.78], [1.82, 9.53, 16.52], [2.75, 7.09, 17.42], [2.74, 11.46, 18.26], [3.64, 9.04, 19.07], [3.65, 13.4, 19.93], [1.83, 10.98, 20.8], [2.73, 8.57, 21.58], [2.73, 12.9, 22.44], [3.63, 10.53, 23.41], [4.53, 12.81, 2.04], [4.53, 8.5, 2.89], [6.36, 10.89, 3.63], [5.43, 13.33, 4.53], [5.44, 8.96, 5.37], [4.54, 11.39, 6.18], [4.53, 7.02, 7.04], [6.35, 9.45, 7.9], [5.45, 11.85, 8.68], [5.47, 7.53, 9.56], [4.57, 9.91, 10.53], [6.31, 12.36, 11.08], [6.37, 7.87, 12.12], [4.53, 12.45, 13.42], [5.46, 9.95, 13.86], [6.38, 7.6, 14.91], [6.38, 11.92, 15.79], [4.55, 9.52, 16.51], [5.47, 7.09, 17.41], [5.47, 11.45, 18.26], [6.37, 9.04, 19.07], [6.38, 13.4, 19.93], [4.56, 10.98, 20.8], [5.46, 8.57, 21.58], [5.46, 12.9, 22.44], [6.36, 10.53, 23.41], [0.56, 4.31, 12.16]]}, "run_times": ["search for forms and paths on the learned potential PET-MAD, 19 runs (128 to 151 atoms): 3 to 2,656 s each on 8 vCPUs (AMD EPYC, Intel Xeon).", "search for forms and paths on the learned potential PET-MAD (151 atoms): 6,093 s on 16 vCPUs (AMD EPYC).", "r²SCAN relaxations of forms, paths and saddles in the DFT code, 65 runs (128 to 151 atoms): 210 to 6,942 s each on 8 vCPUs (AMD EPYC, AMD EPYC 9755, Intel Xeon).", "r²SCAN single point, with a search for lower electronic states, in the DFT code, 4 runs (128 to 150 atoms): 265 to 1,713 s each on 16 vCPUs (AMD EPYC, Intel Xeon, Intel Xeon 6975P-C).", "PBEsol stresses of the perfect crystal, for its lattice, in the DFT code (1 atoms): 5 s on 16 vCPUs (AMD EPYC).", "PBEsol single point, with a search for lower electronic states, in the DFT code, 9 runs (128 to 151 atoms): 24 to 30 s each on one H100.", "RPBE stresses of the perfect crystal, for its lattice, in the DFT code (1 atoms): 4 s on 16 vCPUs (AMD EPYC).", "RPBE single point, with a search for lower electronic states, in the DFT code, 9 runs (128 to 151 atoms): 18 to 32 s each on one H100.", "r²SCAN single point, with a search for lower electronic states, in the DFT code, 14 runs (128 to 151 atoms): 32 to 54 s each on one H100.", "PBEsol single point, with a search for lower electronic states, in the DFT code (128 atoms): 24 s on one H200.", "RPBE single point, with a search for lower electronic states, in the DFT code (128 atoms): 18 s on one H200."]}